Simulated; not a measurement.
{"material": "P6₃/mmc BN(0001) on P2₁/c As₂Se₃(010)", "family": "junctions of semiconductors and insulators", "design": {"substrate": "As2Se3", "film": "BN", "fit": 1}, "method": "One abrupt interface between two stoichiometric slabs in vacuum, at 0 K, with the film strained to the substrate. Indices are on the axes of each space group's standard setting. Each crystal was relaxed beforehand in r²SCAN+rVV10 in VASP. The learned potential PET-MAD ranked its faces and endings, and with D3 chose the arrangement, and but for magnetic metals and some other magnets set the film's thinning and inner displacements and each slab's far face, which DFT holds as they are. r²SCAN+rVV10 in our DFT code (PAW, 480 eV, dipole correction) relaxed up to 6 Å on each side of the interface, and the same atoms of each slab alone, for up to three pairs of endings. The values are those of the pair with the highest work of separation less the cost of its two cuts, which is the potential's less what the bare slabs gain in DFT. Band edges are those of the unstrained bulk crystals in HSE06, plus any spin–orbit shift from r²SCAN in VASP, lined up by the atoms' potentials in each slab's middle, and followed to the interface along any field there.", "check_against_measurements": {"summary": "The valence offsets were compared with published measurements on 103 pairs, whatever face was measured, and the conduction offsets on 40, many of them derived from measured gaps. They were 0.91 and 0.93 eV off (root mean square). Half of the valence offsets were within 0.38 eV, but 19 missed by over 1 eV, and the worst by 3.9 eV. Sorted afterwards, those with a face that is said to be made neutral by a partly filled plane, or with a warning of a field, did no better than predicting no change, and those with a gap of over 6 eV were about 1.2 eV off. The work and the dipole are unchecked. About a fifth of the library was added after this comparison: most of its magnets, ordered alloys and semimetals, every crystal of over 24 atoms, and those with Pr, Nd or a noble gas.", "properties": {"valence offset": {"bar": "missed, with a mean error in a change of 0.92 eV, against a bar of 0.35 and 1.76 for predicting no change", "least_change_taken_as_resolved": "0.95 eV"}, "conduction offset": {"bar": "missed, with a mean error in a change of 0.70 eV, against a bar of 0.35 and 1.42 for predicting no change", "least_change_taken_as_resolved": "0.95 eV"}}}, "warnings": ["Nothing tests how far the two crystals would react in time, or whether this interface could be grown. Other faces, endings or oxygen contents can give very different values."], "substrate": {"formula": "As2Se3", "space_group": "P2_1/c", "lattice_lengths_A": [4.306, 9.982, 12.828], "face": "(010)", "cells_in_the_ending": 1, "outer_planes_before_relaxing": "Se₂, As₂Se at 1.0 Å, As₂Se at 2.2 Å, Se₂ at 3.0 Å", "on_the_relaxed_bare_face": "each element's outermost atom lies at a depth of 0.0 Å for Se and 0.8 Å for As", "hse06_gap_eV": 1.96, "r2scan_rvv10_gap_without_spin_orbit_coupling_eV": 1.47, "spin_orbit_coupling_included": true, "bare_ionisation_energy_eV": 5.66, "bare_electron_affinity_eV": 3.69}, "film": {"formula": "BN", "space_group": "P6_3/mmc", "lattice_lengths_A": [2.502, 2.502, 6.471], "face": "(0001)", "cells_in_the_ending": 1, "outer_planes_before_relaxing": "BN, BN at 3.2 Å", "on_the_relaxed_bare_face": "each element's outermost atom lies at a depth of 0.0 Å for N and 0.0 Å for B", "note": "The lattice lengths are the unstrained crystal's, and the bare levels the strained film's.", "hse06_gap_eV": 5.52, "r2scan_rvv10_gap_without_spin_orbit_coupling_eV": 4.72, "spin_orbit_coupling_included": false, "bare_ionisation_energy_eV": 6.41, "bare_electron_affinity_eV": 0.89}, "fit": "10 cells of BN(0001) on 1 of As₂Se₃(010), with [1-100] along [100], in 52.2 Å² and 170 atoms; the film is strained by −0.6% and −3.2% in the plane and −1.2% along its normal", "values": {"valence_offset_eV": -0.98, "conduction_offset_eV": 2.57, "work_of_separation_J_per_m2": 0.29, "shortest_distance_across_A": 3.21, "interface_dipole_eV": -0.23, "alignment": "straddling (type I), with the lower conduction edge in As₂Se₃ and the higher valence edge in As₂Se₃"}, "standard_errors": {}, "definitions": {"valence_offset_eV": "The film's valence edge less the substrate's.", "conduction_offset_eV": "The film's conduction edge less the substrate's.", "work_of_separation_J_per_m2": "The energy to part the interface into two relaxed slabs, with the film still strained.", "shortest_distance_across_A": "The shortest distance between an atom of the substrate and one of the film.", "interface_dipole_eV": "How far joining raises the film's levels against the substrate's, from where a common vacuum level puts them."}, "search": ["the learned potential PET-MAD, with D3's dispersion, relaxed 32 placings, and has a work of separation of 0.27 J/m² for this one", "As₂Se₃ ends, before relaxing and in one cell of its face, in Se₂, As₂Se at 1.0 Å, As₂Se at 2.2 Å, Se₂ at 3.0 Å", "BN ends, before relaxing and in one cell of its face, in BN, BN at 3.2 Å"], "other_endings": [], "bonding": "shortest distance across 3.21 Å (N–Se, the film's atom first); contacts within 1.17 times their covalent radii and 0.7 Å of both atoms' shortest: none", "structure": {"cell_A": [[4.306, 0.0, 0.0], [-0.109, 12.122, 0.0], [0.0, 0.0, 56.0]], "symbols": "Se Se As As Se Se As As Se Se Se Se As As Se Se As As Se Se Se Se As As Se Se As As Se Se Se Se As As Se Se As As Se Se Se Se As As Se Se As As Se Se B N B N B N B N B N B N B N B N B N B N B N B N B N B N B N B N B N B N B N B N B N B N B N B N B N B N B N B N B N B N B N B N B N B N B N B N B N B N B N B N B N B N B N B N B N B N B N B N B N B N B N B N B N B N B N B N B N B N B N B N", "substrate_atoms": 50, "positions_from_the_learned_potential_A": [[2.31, 10.37, 6.57], [2.38, 4.96, 6.73], [3.85, 12.05, 7.42], [3.94, 3.3, 7.56], [0.33, 7.64, 7.62], [2.53, 1.57, 8.56], [1.75, 9.35, 8.66], [1.75, 6.02, 8.77], [0.17, 11.0, 9.48], [0.22, 4.33, 9.66], [4.12, 7.92, 11.56], [4.18, 1.18, 11.84], [2.62, 6.2, 12.4], [2.61, 2.86, 12.62], [1.81, 10.65, 12.67], [4.01, 4.59, 13.63], [0.4, 8.92, 13.68], [0.52, 0.13, 13.89], [1.97, 7.25, 14.46], [2.02, 1.86, 14.74], [2.17, 10.26, 16.55], [2.23, 4.88, 16.83], [3.68, 11.99, 17.4], [3.8, 3.2, 17.61], [0.18, 7.53, 17.66], [2.39, 1.47, 18.62], [1.59, 9.26, 18.67], [1.58, 5.93, 18.88], [0.02, 10.94, 19.45], [0.07, 4.2, 19.73], [4.12, 7.92, 21.54], [4.18, 1.18, 21.82], [2.62, 6.2, 22.39], [2.61, 2.86, 22.6], [1.81, 10.65, 22.65], [4.01, 4.59, 23.61], [0.4, 8.92, 23.66], [0.52, 0.13, 23.88], [1.97, 7.25, 24.44], [2.02, 1.86, 24.72], [2.35, 10.34, 26.61], [2.42, 4.96, 26.82], [3.86, 12.08, 27.42], [3.98, 3.27, 27.58], [0.35, 7.62, 27.79], [2.57, 1.56, 28.63], [1.77, 9.36, 28.72], [1.78, 5.96, 28.9], [0.21, 11.07, 29.48], [0.26, 4.24, 29.69], [0.85, 0.44, 49.43], [0.11, 1.65, 49.43], [0.13, 1.64, 46.13], [0.86, 0.43, 46.13], [0.86, 0.45, 42.83], [0.12, 1.66, 42.83], [0.12, 1.65, 39.64], [0.86, 0.45, 39.63], [0.86, 0.43, 36.41], [0.13, 1.64, 36.56], [0.1, 1.71, 33.18], [0.84, 0.49, 33.04], [0.83, 2.86, 49.43], [0.09, 4.07, 49.43], [0.11, 4.07, 46.13], [0.84, 2.86, 46.13], [0.83, 2.87, 42.83], [0.1, 4.08, 42.83], [0.1, 4.08, 39.64], [0.84, 2.87, 39.63], [0.84, 2.87, 36.55], [0.1, 4.09, 36.46], [0.08, 4.15, 33.02], [0.81, 2.94, 33.22], [2.99, 1.65, 49.43], [2.26, 2.86, 49.43], [2.27, 2.86, 46.13], [3.01, 1.65, 46.13], [3.0, 1.66, 42.83], [2.26, 2.87, 42.83], [2.26, 2.87, 39.64], [3.0, 1.66, 39.63], [3.0, 1.64, 36.54], [2.27, 2.87, 36.57], [2.24, 2.94, 33.18], [2.98, 1.71, 33.21], [0.81, 5.29, 49.43], [0.07, 6.5, 49.43], [0.08, 6.49, 46.13], [0.82, 5.28, 46.13], [0.81, 5.3, 42.83], [0.07, 6.5, 42.83], [0.08, 6.5, 39.64], [0.82, 5.29, 39.63], [0.82, 5.29, 36.22], [0.08, 6.48, 35.95], [0.06, 6.55, 32.44], [0.79, 5.36, 32.74], [2.97, 4.07, 49.43], [2.23, 5.28, 49.43], [2.25, 5.28, 46.13], [2.98, 4.07, 46.13], [2.98, 4.08, 42.83], [2.24, 5.29, 42.83], [2.24, 5.29, 39.64], [2.98, 4.08, 39.63], [2.98, 4.09, 36.44], [2.25, 5.29, 36.23], [2.22, 5.35, 32.72], [2.96, 4.16, 33.04], [0.78, 7.71, 49.43], [0.05, 8.92, 49.43], [0.06, 8.92, 46.13], [0.8, 7.71, 46.13], [0.79, 7.72, 42.83], [0.05, 8.93, 42.83], [0.06, 8.93, 39.64], [0.79, 7.72, 39.63], [0.8, 7.7, 35.8], [0.06, 8.93, 35.75], [0.04, 8.99, 32.3], [0.77, 7.77, 32.23], [2.95, 6.5, 49.43], [2.21, 7.71, 49.43], [2.23, 7.7, 46.13], [2.96, 6.5, 46.13], [2.95, 6.51, 42.83], [2.22, 7.72, 42.83], [2.22, 7.72, 39.64], [2.96, 6.51, 39.63], [2.96, 6.49, 35.97], [2.22, 7.7, 35.76], [2.2, 7.77, 32.27], [2.93, 6.54, 32.42], [0.76, 10.14, 49.43], [0.03, 11.34, 49.43], [0.04, 11.34, 46.13], [0.78, 10.13, 46.13], [0.77, 10.14, 42.83], [0.03, 11.35, 42.83], [0.03, 11.35, 39.64], [0.77, 10.14, 39.63], [0.77, 10.14, 35.94], [0.04, 11.34, 36.19], [0.02, 11.41, 32.77], [0.75, 10.21, 32.51], [2.93, 8.92, 49.43], [2.19, 10.13, 49.43], [2.2, 10.13, 46.13], [2.94, 8.92, 46.13], [2.93, 8.93, 42.83], [2.19, 10.14, 42.83], [2.2, 10.14, 39.64], [2.94, 8.93, 39.63], [2.94, 8.93, 35.79], [2.2, 10.14, 35.92], [2.18, 10.21, 32.5], [2.91, 9.0, 32.28], [2.91, 11.35, 49.43], [2.28, 0.43, 49.43], [2.29, 0.43, 46.13], [2.92, 11.34, 46.13], [2.91, 11.36, 42.83], [2.28, 0.44, 42.83], [2.29, 0.44, 39.64], [2.91, 11.36, 39.63], [2.91, 11.34, 36.18], [2.29, 0.42, 36.43], [2.27, 0.49, 33.01], [2.89, 11.41, 32.77]], "relaxed_positions_A": [[2.31, 10.37, 6.57], [2.38, 4.96, 6.73], [3.85, 12.05, 7.42], [3.94, 3.3, 7.56], [0.33, 7.64, 7.62], [2.53, 1.57, 8.56], [1.75, 9.35, 8.66], [1.75, 6.02, 8.77], [0.17, 11.0, 9.48], [0.22, 4.33, 9.66], [4.12, 7.92, 11.56], [4.18, 1.18, 11.84], [2.62, 6.2, 12.4], [2.61, 2.86, 12.62], [1.81, 10.65, 12.67], [4.01, 4.59, 13.63], [0.4, 8.92, 13.68], [0.52, 0.13, 13.89], [1.97, 7.25, 14.46], [2.02, 1.86, 14.74], [2.17, 10.26, 16.55], [2.23, 4.88, 16.83], [3.68, 11.99, 17.4], [3.8, 3.2, 17.61], [0.18, 7.53, 17.66], [2.39, 1.47, 18.62], [1.59, 9.26, 18.67], [1.58, 5.93, 18.88], [0.02, 10.94, 19.45], [0.07, 4.2, 19.73], [4.12, 7.92, 21.54], [4.18, 1.18, 21.82], [2.62, 6.2, 22.39], [2.61, 2.86, 22.6], [1.81, 10.65, 22.65], [4.01, 4.59, 23.61], [0.4, 8.92, 23.66], [0.52, 0.13, 23.88], [1.97, 7.25, 24.44], [2.02, 1.86, 24.72], [2.33, 10.3, 26.61], [2.39, 4.96, 26.84], [3.82, 12.07, 27.41], [3.95, 3.26, 27.58], [0.34, 7.61, 27.76], [2.56, 1.55, 28.63], [1.74, 9.35, 28.74], [1.74, 5.95, 28.93], [0.19, 11.08, 29.47], [0.23, 4.21, 29.7], [0.87, 0.44, 49.37], [0.13, 1.65, 49.37], [0.15, 1.64, 46.07], [0.88, 0.44, 46.07], [0.87, 0.45, 42.78], [0.14, 1.66, 42.78], [0.14, 1.66, 39.58], [0.88, 0.45, 39.58], [0.84, 0.42, 36.39], [0.11, 1.64, 36.52], [0.13, 1.71, 33.21], [0.86, 0.49, 33.06], [0.85, 2.86, 49.37], [0.11, 4.07, 49.37], [0.12, 4.07, 46.07], [0.86, 2.86, 46.07], [0.85, 2.87, 42.78], [0.11, 4.08, 42.78], [0.12, 4.08, 39.58], [0.86, 2.87, 39.58], [0.82, 2.87, 36.52], [0.09, 4.09, 36.43], [0.11, 4.16, 33.04], [0.84, 2.95, 33.25], [3.01, 1.65, 49.37], [2.27, 2.86, 49.37], [2.29, 2.86, 46.07], [3.03, 1.65, 46.07], [3.02, 1.66, 42.78], [2.28, 2.87, 42.78], [2.28, 2.87, 39.58], [3.02, 1.66, 39.58], [2.98, 1.64, 36.51], [2.25, 2.86, 36.54], [2.27, 2.94, 33.21], [3.0, 1.71, 33.24], [0.83, 5.29, 49.37], [0.09, 6.5, 49.37], [0.1, 6.49, 46.07], [0.84, 5.28, 46.07], [0.83, 5.3, 42.78], [0.09, 6.51, 42.78], [0.1, 6.5, 39.58], [0.83, 5.3, 39.58], [0.8, 5.29, 36.2], [0.06, 6.49, 35.94], [0.08, 6.55, 32.44], [0.82, 5.36, 32.74], [2.99, 4.08, 49.37], [2.25, 5.29, 49.37], [2.27, 5.28, 46.07], [3.0, 4.07, 46.07], [2.99, 4.08, 42.78], [2.26, 5.29, 42.78], [2.26, 5.29, 39.58], [3.0, 4.08, 39.58], [2.96, 4.09, 36.41], [2.23, 5.29, 36.22], [2.25, 5.35, 32.74], [2.98, 4.17, 33.06], [0.8, 7.71, 49.37], [0.07, 8.92, 49.37], [0.08, 8.92, 46.07], [0.82, 7.71, 46.07], [0.81, 7.72, 42.78], [0.07, 8.93, 42.78], [0.07, 8.93, 39.58], [0.81, 7.72, 39.58], [0.78, 7.7, 35.77], [0.04, 8.93, 35.73], [0.06, 8.99, 32.31], [0.8, 7.76, 32.22], [2.97, 6.5, 49.37], [2.23, 7.71, 49.37], [2.24, 7.71, 46.07], [2.98, 6.5, 46.07], [2.97, 6.51, 42.78], [2.24, 7.72, 42.78], [2.24, 7.72, 39.58], [2.98, 6.51, 39.58], [2.94, 6.49, 35.95], [2.21, 7.7, 35.74], [2.23, 7.77, 32.28], [2.96, 6.55, 32.42], [0.78, 10.14, 49.37], [0.04, 11.35, 49.37], [0.06, 11.34, 46.07], [0.8, 10.13, 46.07], [0.79, 10.15, 42.78], [0.05, 11.35, 42.78], [0.05, 11.35, 39.58], [0.79, 10.14, 39.58], [0.75, 10.14, 35.93], [0.02, 11.33, 36.18], [0.04, 11.41, 32.79], [0.77, 10.21, 32.5], [2.95, 8.93, 49.37], [2.21, 10.13, 49.37], [2.22, 10.13, 46.07], [2.96, 8.92, 46.07], [2.95, 8.93, 42.78], [2.21, 10.14, 42.78], [2.22, 10.14, 39.58], [2.95, 8.93, 39.58], [2.92, 8.93, 35.77], [2.19, 10.14, 35.91], [2.21, 10.21, 32.51], [2.94, 9.0, 32.28], [2.92, 11.35, 49.37], [2.3, 0.44, 49.37], [2.31, 0.43, 46.07], [2.94, 11.35, 46.07], [2.93, 11.36, 42.78], [2.3, 0.44, 42.78], [2.3, 0.44, 39.58], [2.93, 11.36, 39.58], [2.9, 11.34, 36.17], [2.27, 0.42, 36.4], [2.29, 0.49, 33.04], [2.92, 11.41, 32.78]], "largest_force_eV_per_A": 0.072}, "run_times": ["structure search with the learned potential PET-MAD and D3 (170 atoms): 923 s on 16 vCPUs (AMD EPYC).", "r²SCAN+rVV10 potentials and edges of a bulk crystal in our DFT code, 2 runs (4 to 20 atoms): 3 to 7 s each on 16 vCPUs (AMD EPYC).", "HSE06 band edges of a bulk crystal in our DFT code, 2 runs (4 to 20 atoms): 4 to 35 s each on 16 vCPUs (AMD EPYC).", "r²SCAN+rVV10 relaxation of a slab in our DFT code, 3 runs (50 to 170 atoms): 81 to 296 s each on 16 vCPUs (AMD EPYC).", "r²SCAN+rVV10 single point of a slab in our DFT code, 3 runs (50 to 170 atoms): 35 to 137 s each on 16 vCPUs (AMD EPYC)."]}